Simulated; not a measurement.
{"formula": "Ba3CmSe7", "space_group": "Imm2", "property": "plasma frequency and Fermi velocity", "method": {"name": "r²SCAN+rVV10", "program": "The DFT code and BoltzTraP2 26.3.1", "known_error": "In our tests on 28 metals, its plasma frequencies missed the measured ones by 13% in the median and were mostly too high, most of all in the magnets Fe and FeSn, at 1.7 and 2.6 times the measured."}, "notes": ["BoltzTraP2 interpolated the bands from 268 irreducible k-points. The sums over the Fermi surface are at 300 K, without spin–orbit coupling. The plasma frequency is Drude's, unscreened. All electrons are taken to have one mean free path λ, which isn't calculated. Correlations that make electrons heavier are left out.", "In reality an actinide's 5f bands are much changed by spin–orbit coupling and by correlation, which are left out, so these figures are only a rough guide wherever those bands reach the Fermi level.", "These are the figures of the magnetic order that is given, and can change much with that order.", "The remaining notes are on the crystal's structure and ground state.", "Nearly all the compounds of Cm from which the hull is built are copies of like elements' compounds, so a missing competing phase is likelier than usual."], "caution": "The crystal's structure or ground state is in some doubt; see the notes after the results.", "structure": {"cell": {"a": 5.782, "b": 12.414, "c": 9.551}, "sites": [["Ba", "2a", 0, 0, 0], ["Ba", "4d", 0, 0.2587, 0.2896], ["Cm", "2b", 0, 0.5, 0.9157], ["Se", "2a", 0, 0, 0.3522], ["Se", "4c", 0.2944, 0, 0.7017], ["Se", "4d", 0, 0.2646, 0.9448], ["Se", "4d", 0, 0.4048, 0.6164]], "relaxed_in": "r²SCAN+rVV10", "starting_structure": "a guess, made by putting other elements into another crystal's structure, with its cell estimated from like compounds, by learned potentials and a fit to DFT's volumes"}, "values": {"plasma_frequency_eV": 1.02, "rms_fermi_velocity_1e5_m_per_s": 1.53, "resistivity_times_mean_free_path_1e-16_ohm_m2": 81.2, "lowest_plasma_frequency_eV": 0.8, "highest_plasma_frequency_eV": 1.27, "resistivity_times_mean_free_path_along_best_axis_1e-16_ohm_m2": 56.8, "resistivity_times_mean_free_path_along_worst_axis_1e-16_ohm_m2": 108, "spin_polarisation_of_current_percent": 100}, "ground_state": {"method": "r²SCAN+rVV10", "program": "dft", "energy_above_hull_meV_per_atom": 77, "magnetic_order": "ferromagnetic"}, "notes_on_the_results": {"notes": ["The plasma frequency is 1.27 eV along c, 0.92 along a and 0.80 along b, with a root mean square of 1.02.", "The resistivity times λ is 56.8 × 10⁻¹⁶ Ω m² along c, 99.7 along a and 108 along b, with a harmonic mean of 81.2.", "The mean plasma frequency is 1.02 eV for the majority spin and 0.05 eV for the minority spin, which add in squares. In these sums the two spins have 0.53 and 0.00 states per eV and atom. With one relaxation time, the current's spin polarisation is 100%, in favour of the majority spin.", "The remaining notes are on the crystal's structure and ground state.", "The ground state's Fermi level lies about 0.4 eV below a gap of about 0.8 eV, with 1 hole between them for every 11 atoms.", "r²SCAN+rVV10 can choose the wrong magnetic order in a metal."]}, "run_times": {"this_property": ["r²SCAN+rVV10 single point with band energies, 5 runs (11 atoms, 384 k-points, spin-polarised): from 2.5 min (bands at 54 k-points) to 7.3 min (bands at 320 k-points) on 16 vCPUs (Intel Xeon), summing to 25 min.", "BoltzTraP2, band interpolation and Boltzmann transport, 3 runs (11 atoms, 10 bands): from 4 s (54 irreducible k-points) to 4 s (268 irreducible k-points) on 4 vCPUs (AMD EPYC), summing to 12 s.", "Together these used 6.6 vCPU-hours."]}}